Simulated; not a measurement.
{"subject": "Diffusion of Si along the coincidence interface of Mo(001) with TiN(001)", "series": ["Solutes and the host's own atoms diffusing along the coincidence interface of Mo(001) with TiN(001), in which the moving element changes", "Diffusion of Si along interfaces of Mo (bcc), in which the liner or cap changes"], "method": "Plane-wave PAW r²SCAN, at a cutoff of 510 eV, with no spin–orbit coupling, zero-point energy, tunnelling or entropy. The periodic cell has 146 sites and one defect, 8.9 Å from its images. Its size is fixed, as are the atoms at its second interface, 15.0 Å away through the Mo and 8.6 Å on the other side. The perfect crystal's cell has 128 sites, and meshes that are about as dense. A learned potential proposed the defect's forms and the hops between them, some of several atoms at once, from 4.5 Å into the Mo, where heights are negative, to 1.0 Å beyond the interface. The guest wasn't tried on the sites of the TiN or inside that, where it may lie lower. An optimiser of ours then relaxed on r²SCAN's forces the forms that might be lowest, and the forms and saddles of the lowest routes, aiming at 0.03 eV/Å, on 5 k-points and with a Gaussian smearing of 0.25 eV. Those runs had no spin. It passed by those of the host's hops that the potential, corrected by the case's DFT results, put about 0.3 eV or more under their route's top. Hops in which atoms pass from site to site in a ring round the cell were left out. Each relaxed hop was traced from end to end, in steps that move no atom by more than about 1 Å, so a short one may have no points but its ends and its top. No frequencies were calculated. Each energy is a single point on 33 k-points, with a search for lower electronic states, extrapolated from a smearing of 0.15 eV. There the program solves a few k-points and interpolates to the rest, and the search's trials take a coarser mesh. The other methods are such single points on r²SCAN's deciding structures, on 33 k-points, scaled to their own volume of Mo: PBEsol (480 eV, lengths × 0.9932) and RPBE (480 eV, lengths × 1.008). Lengths, charges and moments are r²SCAN's. A route is a chain of hops that carries Si on without end, at least partly along the named direction, and its migration barrier is its highest point over that defect's lowest form. A guest and its vacancy or extra atom travel together, within about half the cell's width, so routes on which they part are left out. Each activation energy counts from the lowest state in its own cell, so where the interface binds the mover it can have a higher one than the crystal and still carry more. An activation energy adds the cost of forming that defect from the lowest state of Si in the same cell, with the host's atoms taken from or given to the perfect crystal.", "known_errors": "In random cases without a gap, a second search, twice as hard and on another potential, changed the easiest direction's value by 0.03 eV on average (2% of the mean value), and by over 0.1 eV in 4 of 32, and the other direction's by 0.02 eV on average (1% of the mean value), and by over 0.1 eV in 3 of 32. In tests, mostly of metals' grain boundaries, a new search in a cell of about twice the area changed the easiest direction's value by 0.15 eV on average (8% of the mean value), and by over 0.1 eV in 7 of 12, and the other direction's by 0.13 eV on average (6% of the mean value), and by over 0.1 eV in 3 of 11. One ordered boundary or interface at 0 K isn't a real one, which is more disordered and has many routes.", "lab_check": "This sort missed its lab check, of activation energies along wires' interfaces. Differences between liners or caps were off by 0.39 eV, or 128% of their measured size. Real liners and caps are often amorphous, and ours are crystals.", "clean_interface": {"method": "r²SCAN", "surface_cells_of_wire_and_partner": [8, 9], "angle_between_their_shortest_lattice_vectors_deg": 45.0, "wire_strain_percent": 0, "partner_principal_strains_percent": [-0.7, -0.7], "wire_thickness_A": 15.0, "partner_thickness_A": 8.7, "wire_atoms_in_a_full_layer": 8, "wire_atoms_added_at_the_interface": 2, "wires_outer_layers": [{"atoms": 10, "spacing_from_the_partners_first_layer_A": 2.23}], "pairs_across_the_interface": {"Mo-N": {"shortest_A": 2.03, "within_2.7_A": {"pairs_per_nm2": 11.3, "mean_A": 2.19}}, "Mo-Ti": {"shortest_A": 2.56, "within_3.77_A": {"pairs_per_nm2": 46.6, "mean_A": 3.04}}}, "work_of_separation_J_m2": 2.38, "parted_face": "The faces keep the interface's own arrangement or number of atoms, so they aren't both perfect.", "work_of_adhesion_against_a_perfect_face_J_m2": 2.26, "work_of_parting_one_layer_within_the_wire_J_m2": 4.89, "found_by": "learned potentials' searches over translations and the number of the wire's atoms, with the lowest forms relaxed in r²SCAN. The orientation and termination were chosen, and the interface was kept sharp."}, "in_the_perfect_crystal": [{"defect": "Si on a site", "searched": {"PET-MAD": {"starts": 5, "forms": 1}, "r²SCAN": {"forms": 1}}, "forms": [{"form": "A", "Si": {"neighbours_A": {"Mo": [2.73, 2.74, 2.74, 2.74, 2.74, 2.74, 2.74, 2.74, 3.11, 3.11, 3.11, 3.11, 3.11, 3.11]}, "next_atom_beyond_those_A": 4.46, "Voronoi_volume_A3": 15.6, "from_the_nearest_Mo_site_A": 0.0, "Bader_charge_e": -0.56}, "over_the_lowest_form_eV": {"r²SCAN": 0.0}}], "lowest_form_over_the_lowest_state_of_Si_here_eV": {"r²SCAN": 0.0, "PBEsol": 0.0, "RPBE": 0.0}}, {"defect": "Si in place of Mo, with one Mo vacancy", "searched": {"PET-MAD": {"starts": 25, "forms": 6, "paths": 15}, "r²SCAN": {"forms": 2, "paths": 2}}, "forms": [{"form": "A", "Si": {"neighbours_A": {"Mo": [2.7, 2.7, 2.7, 2.76, 2.76, 2.76, 2.83, 3.02, 3.02, 3.02, 3.18, 3.18, 3.18]}, "next_atom_beyond_those_A": 4.35, "Voronoi_volume_A3": 17.2, "from_the_nearest_Mo_site_A": 0.11, "Bader_charge_e": -0.55}, "emptiest_Mo_site_before_it_was_emptied": {"neighbours_A": {"Mo": [2.73, 2.73, 2.73, 2.73, 2.73, 2.73, 2.73, 2.73, 3.15, 3.15, 3.15, 3.15, 3.15, 3.15]}, "next_atom_beyond_those_A": 4.46, "Voronoi_volume_A3": 15.6}, "nearest_atom_to_that_site_now_A": 2.62, "Si_to_that_A": 2.62, "over_the_lowest_form_eV": {"r²SCAN": 0.0}}, {"form": "B", "Si": {"neighbours_A": {"Mo": [2.72, 2.72, 2.72, 2.72, 2.74, 2.74, 2.74, 2.74, 3.1, 3.1, 3.1, 3.1, 3.13]}, "next_atom_beyond_those_A": 4.42, "Voronoi_volume_A3": 15.8, "from_the_nearest_Mo_site_A": 0.01, "Bader_charge_e": -0.62}, "emptiest_Mo_site_before_it_was_emptied": {"neighbours_A": {"Mo": [2.73, 2.73, 2.73, 2.73, 2.73, 2.73, 2.73, 2.73, 3.15, 3.15, 3.15, 3.15, 3.15, 3.15]}, "next_atom_beyond_those_A": 4.46, "Voronoi_volume_A3": 15.6}, "nearest_atom_to_that_site_now_A": 2.71, "Si_to_that_A": 3.14, "over_the_lowest_form_eV": {"r²SCAN": 0.19}}], "lowest_form_over_the_lowest_state_of_Si_here_eV": {"r²SCAN": 2.87, "PBEsol": 2.83, "RPBE": 2.6}, "main_hops": [{"hop": 1, "between_forms": ["A", "A"], "atoms_that_move_A": [["Si", 2.51]], "Si_at_the_top": {"neighbours_A": {"Mo": [2.61, 2.61, 2.61, 2.61, 2.61, 2.61]}, "next_atom_beyond_those_A": 3.41, "Voronoi_volume_A3": 18.9, "Bader_charge_e": -0.37}, "top_over_its_two_ends_eV": {"r²SCAN": [0.58, 0.58]}, "top_over_the_lowest_form_eV": {"r²SCAN": 0.58}}, {"hop": 2, "between_forms": ["A", "B"], "atoms_that_move_A": [["Mo", 2.66]], "Mo_at_the_top": {"neighbours_A": {"Mo": [2.62, 2.62, 2.69, 2.72, 2.72], "Si": [2.66]}, "next_atom_beyond_those_A": 3.2, "Voronoi_volume_A3": 19.2, "Bader_charge_e": 0.17}, "top_over_its_two_ends_eV": {"r²SCAN": [1.37, 1.17]}, "top_over_the_lowest_form_eV": {"r²SCAN": 1.37}}], "lowest_route_in_any_direction": {"hops_in_a_repeat": 5, "repeat_A": 2.74, "highest_hop": 2, "migration_barrier_eV": {"r²SCAN": 1.37, "PBEsol": 1.24, "RPBE": 1.19}}}, {"defect": "Si as an interstitial, or on a site beside an interstitial Mo atom", "not_calculated": "The learned potential put this defect's forms, and any routes that it found, over 1 eV above another's."}], "at_the_interface": [{"defect": "Si on a site", "searched": {"PET-MAD": {"starts": 29, "forms": 14}, "r²SCAN": {"forms": 1}}, "forms": [{"form": "A", "Si": {"height_A": -1.83, "neighbours_A": {"Mo": [2.59, 2.59, 2.6, 2.6, 2.71, 2.71, 2.71, 2.72, 2.72], "Ti": [2.6]}, "next_atom_beyond_those_A": 3.54, "Voronoi_volume_A3": 14.2, "from_the_nearest_Mo_site_A": 0.01, "Bader_charge_e": -0.89}, "over_the_lowest_form_eV": {"r²SCAN": 0.0}}], "lowest_form_over_the_lowest_state_of_Si_here_eV": {"r²SCAN": 0.0, "PBEsol": 0.0, "RPBE": 0.0}}, {"defect": "Si in place of Mo, with one Mo vacancy", "searched": {"PET-MAD": {"starts": 197, "forms": 228, "paths": 697}, "r²SCAN": {"forms": 27, "paths": 17, "further_tops_looked_at": 22}}, "forms": [{"form": "A", "Si": {"height_A": -1.8, "neighbours_A": {"Mo": [2.5, 2.57, 2.57, 2.58, 2.58, 2.64, 2.74, 2.75, 2.76], "Ti": [2.65]}, "next_atom_beyond_those_A": 3.5, "Voronoi_volume_A3": 13.9, "from_the_nearest_Mo_site_A": 0.05, "Bader_charge_e": -0.77}, "emptiest_Mo_site_before_it_was_emptied": {"height_A": -0.82, "neighbours_A": {"N": [2.04]}, "next_atom_beyond_those_A": 2.52, "Voronoi_volume_A3": 15.1}, "nearest_atom_to_that_site_now_A": 1.79, "Si_to_that_A": 4.73, "host_atoms_well_off_their_sites": 1, "over_the_lowest_form_eV": {"r²SCAN": 0.0}}, {"form": "B", "Si": {"height_A": -1.8, "neighbours_A": {"Mo": [2.42, 2.44, 2.51, 2.53, 2.64, 2.71, 2.74, 2.75, 2.8], "Ti": [2.68]}, "next_atom_beyond_those_A": 3.48, "Voronoi_volume_A3": 13.6, "from_the_nearest_Mo_site_A": 1.18, "Bader_charge_e": -0.68}, "emptiest_Mo_site_before_it_was_emptied": {"height_A": -0.82, "neighbours_A": {"N": [2.03]}, "next_atom_beyond_those_A": 2.51, "Voronoi_volume_A3": 15.1}, "nearest_atom_to_that_site_now_A": 1.97, "Si_to_that_A": 4.44, "host_atoms_well_off_their_sites": 1, "over_the_lowest_form_eV": {"r²SCAN": 0.94}}, {"form": "C", "Si": {"height_A": -0.48, "neighbours_A": {"N": [1.8]}, "next_atom_beyond_those_A": 2.43, "Voronoi_volume_A3": 11.6, "from_the_nearest_Mo_site_A": 0.56, "Bader_charge_e": 0.03}, "emptiest_Mo_site_before_it_was_emptied": {"height_A": -1.83, "neighbours_A": {"Ti": [2.56], "Mo": [2.6, 2.61, 2.61, 2.61, 2.74, 2.86, 2.86, 2.86, 2.86]}, "next_atom_beyond_those_A": 3.54, "Voronoi_volume_A3": 15.3}, "nearest_atom_to_that_site_now_A": 2.41, "Si_to_that_A": 4.96, "host_atoms_well_off_their_sites": 1, "over_the_lowest_form_eV": {"r²SCAN": 1.07}}], "lowest_form_over_the_lowest_state_of_Si_here_eV": {"r²SCAN": 0.76, "PBEsol": 0.87, "RPBE": 0.66}, "main_hops": [{"hop": 1, "between_forms": ["one that isn't listed", "one that isn't listed"], "atoms_that_move_A": [["Si", 2.38], ["Mo", 1.34], ["Mo", 1.22], ["Ti", 0.81]], "Si_at_the_top": {"height_A": -1.01, "neighbours_A": {"Mo": [2.33, 2.41, 2.5, 2.61], "N": [2.44], "Ti": [2.46]}, "next_atom_beyond_those_A": 3.12, "Voronoi_volume_A3": 14.6, "Bader_charge_e": -0.32}, "top_over_the_lowest_form_eV": {"r²SCAN": 2.61}}, {"hop": 2, "between_forms": ["C", "B"], "atoms_that_move_A": [["Si", 2.37], ["Mo", 1.31], ["Mo", 1.2]], "Si_at_the_top": {"height_A": -1.01, "neighbours_A": {"Mo": [2.33, 2.41, 2.5, 2.61], "N": [2.41], "Ti": [2.46]}, "next_atom_beyond_those_A": 3.12, "Voronoi_volume_A3": 14.6, "Bader_charge_e": -0.3}, "top_over_its_two_ends_eV": {"r²SCAN": [1.59, 1.73]}, "top_over_the_lowest_form_eV": {"r²SCAN": 2.66}}], "lowest_route_along_[010]": {"hops_in_a_repeat": 26, "repeat_A": {"[010]": 6.3, "[-100]": 6.3}, "highest_hop": 2, "migration_barrier_eV": {"r²SCAN": 2.66, "PBEsol": 2.54, "RPBE": 2.45}}, "lowest_route_along_[-100]": {"hops_in_a_repeat": 26, "repeat_A": {"[010]": 6.3, "[-100]": 6.3}, "highest_hop": 2, "migration_barrier_eV": {"r²SCAN": 2.66, "PBEsol": 2.54, "RPBE": 2.45}}}, {"defect": "Si as an interstitial, or on a site beside an interstitial Mo atom", "searched": {"PET-MAD": {"starts": 261, "forms": 117, "paths": 1234}, "r²SCAN": {"forms": 16, "paths": 15, "further_tops_looked_at": 17}}, "forms": [{"form": "A", "Si": {"height_A": -1.88, "neighbours_A": {"Mo": [2.46, 2.46, 2.47, 2.55, 2.55, 2.61, 2.61, 2.69, 2.73], "Ti": [2.92]}, "next_atom_beyond_those_A": 3.63, "Voronoi_volume_A3": 13.1, "from_the_nearest_Mo_site_A": 0.15, "Bader_charge_e": -0.72}, "Mo_atom_farthest_off_a_site": {"height_A": -2.32, "neighbours_A": {"Mo": [2.46, 2.52, 2.55, 2.59, 2.73, 2.75, 2.82, 2.92]}, "next_atom_beyond_those_A": 3.17, "Voronoi_volume_A3": 15.8, "from_the_nearest_Mo_site_A": 1.59}, "Si_to_that_A": 4.19, "host_atoms_well_off_their_sites": 4, "over_the_lowest_form_eV": {"r²SCAN": 0.0}}, {"form": "B", "Si": {"height_A": -1.92, "neighbours_A": {"Mo": [2.34, 2.36, 2.36, 2.58, 2.58, 2.66, 2.66, 2.78, 2.83], "Ti": [2.99]}, "next_atom_beyond_those_A": 3.62, "Voronoi_volume_A3": 13.0, "from_the_nearest_Mo_site_A": 1.68, "Bader_charge_e": -0.49}, "over_the_lowest_form_eV": {"r²SCAN": 1.55}}, {"form": "C", "Si": {"height_A": -0.48, "neighbours_A": {"N": [1.85]}, "next_atom_beyond_those_A": 2.32, "Voronoi_volume_A3": 12.2, "from_the_nearest_Mo_site_A": 1.35, "Bader_charge_e": 0.07}, "host_atoms_well_off_their_sites": 1, "over_the_lowest_form_eV": {"r²SCAN": 1.64}}], "lowest_form_over_the_lowest_state_of_Si_here_eV": {"r²SCAN": 1.49, "PBEsol": 1.33, "RPBE": 1.32}, "main_hops": [{"hop": 1, "between_forms": ["B", "C"], "atoms_that_move_A": [["Si", 2.5], ["Mo", 1.28], ["Mo", 0.98]], "Si_at_the_top": {"height_A": -1.34, "neighbours_A": {"Mo": [2.3, 2.36, 2.37, 2.39, 2.46, 2.78], "Ti": [2.52]}, "next_atom_beyond_those_A": 3.23, "Voronoi_volume_A3": 13.6, "Bader_charge_e": -0.43}, "top_over_its_two_ends_eV": {"r²SCAN": [1.04, 0.95]}, "top_over_the_lowest_form_eV": {"r²SCAN": 2.59}}], "lowest_route_along_[010]": {"hops_in_a_repeat": 5, "repeat_A": {"[010]": 6.3, "[-100]": 6.3}, "highest_hop": 1, "migration_barrier_eV": {"r²SCAN": 2.59, "PBEsol": 2.73, "RPBE": 2.45}}, "lowest_route_along_[-100]": {"hops_in_a_repeat": 5, "repeat_A": {"[010]": 6.3, "[-100]": 6.3}, "highest_hop": 1, "migration_barrier_eV": {"r²SCAN": 2.59, "PBEsol": 2.73, "RPBE": 2.45}}}], "result": {"in the perfect crystal": {"carried_in_r²SCAN_by": "Si in place of Mo, with one Mo vacancy", "activation_energy_eV": {"r²SCAN": 4.24, "PBEsol": 4.08, "RPBE": 3.79}}, "along [010]": {"carried_in_r²SCAN_by": "Si in place of Mo, with one Mo vacancy", "activation_energy_eV": {"r²SCAN": 3.42, "PBEsol": 3.4, "RPBE": 3.11}}, "along [-100]": {"carried_in_r²SCAN_by": "Si in place of Mo, with one Mo vacancy", "activation_energy_eV": {"r²SCAN": 3.42, "PBEsol": 3.4, "RPBE": 3.11}}, "segregation_energy_eV_negative_if_bound": {"r²SCAN": -1.86, "PBEsol": -1.76, "RPBE": -1.73}, "easiest_top_over_the_lowest_state_in_the_perfect_crystal_eV": {"r²SCAN": 1.57, "PBEsol": 1.64, "RPBE": 1.38}, "easiest_direction_less_the_perfect_crystal_eV": {"r²SCAN": -0.82, "PBEsol": -0.67, "RPBE": -0.68}, "agreement": "The methods agree on the sign. In r²SCAN, PBEsol and RPBE the activation energy is lower along the interface. They span 0.15 eV, or 18% of the largest.", "with_the_segregation_energy_counted": {"about": "That difference plus the segregation energy is the change in the activation energy of the flux of Si, while it's dilute and in equilibrium with the perfect crystal. A strongly bound one soon fills its sites, and then gains less.", "easiest_direction_less_the_perfect_crystal_eV": {"r²SCAN": -2.67, "PBEsol": -2.43, "RPBE": -2.41}, "agreement": "The methods agree on the sign. In r²SCAN, PBEsol and RPBE that flux has a lower activation energy along the interface. They span 0.26 eV, or 10% of the largest."}, "log10_rates": {"about": "The common logarithm of (kT/h) exp(−E/kT), per second, with that activation energy as E. The prefactor is assumed, and entropies and correlation are left out, so it may be off by a few powers of ten.", "at_100_C": {"easiest direction": {"r²SCAN": -33.3, "PBEsol": -33.0, "RPBE": -29.1, "spread": 4.2}, "perfect crystal": {"r²SCAN": -44.4, "PBEsol": -42.2, "RPBE": -38.3, "spread": 6.1}}, "at_400_C": {"easiest direction": {"r²SCAN": -12.5, "PBEsol": -12.3, "RPBE": -10.1, "spread": 2.4}, "perfect crystal": {"r²SCAN": -18.6, "PBEsol": -17.4, "RPBE": -15.2, "spread": 3.4}}}}, "structures": {"of": "Si in place of Mo, with one Mo vacancy, at the interface, relaxed in r²SCAN", "cell_A": [[6.3013, 6.3013, 0.0], [-6.3013, 6.3013, 0.0], [-0.3913, -0.3913, 23.6406]], "interface_at_z_A": 11.82, "symbols": "Ti N Ti N Ti N Ti N Ti N Ti N Ti N Ti N Ti N Mo Mo Mo Mo Mo Mo Mo Mo Ti N Ti N Ti N Ti N Ti N Ti N Ti N Ti N Ti N Ti N Ti N Ti N Ti N Ti N Ti N Ti N Ti N Ti N Ti N Ti N Ti N Ti N Ti N Ti N Ti N Ti N Ti N Mo Mo Mo Mo Mo Mo Mo Mo Mo Mo Mo Mo Mo Mo Mo Mo Mo Mo Mo Mo Mo Mo Mo Mo Mo Mo Mo Mo Mo Mo Mo Mo Mo Mo Mo Mo Mo Mo Mo Mo Mo Mo Mo Mo Mo Mo Mo Mo Mo Mo Mo Mo Mo Mo Mo Mo Mo Mo Mo Mo Mo Mo Mo Mo Si", "lowest_form_A": [[6.43, -4.07, 19.22], [6.33, -6.25, 19.46], [2.11, 0.07, 19.35], [2.19, -2.01, 19.34], [4.27, -2.09, 19.35], [4.25, -4.17, 19.46], [10.57, 0.07, 19.35], [10.54, -2.02, 19.36], [6.41, 4.2, 19.25], [6.34, 2.15, 19.35], [8.4, 2.21, 19.25], [8.48, 0.04, 19.36], [8.42, -2.08, 19.26], [2.19, 2.15, 19.35], [4.27, 2.18, 19.27], [4.27, 0.07, 19.15], [6.38, 0.07, 19.27], [6.35, -2.0, 19.35], [5.86, 5.15, 21.56], [5.78, -4.72, 21.58], [9.35, 1.66, 21.56], [2.71, -1.48, 21.5], [2.71, 1.81, 21.5], [9.28, -1.22, 21.51], [6.01, -1.49, 21.5], [6.02, 1.83, 21.51], [6.35, 2.15, 12.67], [6.36, 0.02, 12.81], [8.43, 0.01, 12.95], [8.44, -2.06, 13.06], [4.21, 4.23, 12.95], [4.22, 2.17, 12.81], [4.3, 0.1, 12.93], [4.26, -2.06, 13.0], [6.38, -2.1, 12.97], [6.34, -4.15, 12.8], [8.4, -4.12, 12.97], [2.14, 0.06, 13.0], [2.11, -2.09, 12.99], [8.44, 2.13, 12.92], [4.28, -4.21, 12.92], [10.5, 0.01, 12.86], [6.28, -6.22, 12.92], [6.32, 4.25, 12.92], [6.35, 0.06, 15.02], [6.34, -2.05, 15.06], [8.45, -2.05, 15.1], [2.15, 2.15, 15.06], [4.26, 2.15, 15.02], [4.25, 0.05, 15.01], [4.25, -2.06, 15.01], [4.24, -4.16, 15.04], [6.34, -4.16, 15.05], [0.04, 0.04, 15.05], [2.14, 0.05, 15.01], [2.14, -2.05, 15.06], [8.43, 2.15, 15.03], [8.44, 0.05, 15.05], [10.54, 0.04, 15.07], [10.55, -2.05, 15.05], [6.34, 4.24, 15.03], [6.34, 2.15, 14.99], [6.33, -2.03, 17.18], [6.35, -4.15, 17.17], [2.17, 2.13, 17.18], [2.14, 0.05, 17.2], [4.24, 0.04, 17.18], [4.25, -2.06, 17.2], [4.25, -4.17, 17.22], [10.56, 0.06, 17.21], [6.33, -6.25, 17.22], [6.35, 4.26, 17.17], [2.17, -2.03, 17.18], [8.45, 2.15, 17.17], [8.48, 0.06, 17.2], [8.45, -2.05, 17.2], [10.56, -2.02, 17.2], [4.25, 2.16, 17.16], [6.34, 2.14, 17.2], [6.36, 0.06, 17.16], [1.27, 0.2, 23.04], [7.56, -2.94, 23.01], [4.4, -2.93, 23.04], [4.4, 0.2, 22.96], [4.4, 3.34, 23.0], [10.7, 0.2, 23.2], [7.54, 0.21, 23.0], [7.54, 3.35, 23.02], [3.24, 2.18, 1.0], [9.52, -0.98, 1.0], [6.38, -0.96, 1.0], [6.37, 2.17, 0.99], [6.39, 5.32, 1.02], [6.39, -4.11, 1.01], [9.51, 2.19, 1.01], [3.24, -0.96, 1.0], [4.81, 3.76, 2.54], [11.11, 0.61, 2.62], [7.95, 0.61, 2.54], [7.96, 3.76, 2.56], [1.67, 0.61, 2.56], [7.96, -2.54, 2.57], [4.81, -2.53, 2.56], [4.81, 0.61, 2.54], [9.54, 2.2, 4.18], [3.25, -0.95, 4.18], [6.4, 5.34, 4.18], [6.4, -4.1, 4.16], [6.4, -0.95, 4.17], [6.39, 2.19, 4.16], [3.25, 2.2, 4.17], [9.55, -0.95, 4.16], [4.82, -2.52, 5.72], [4.82, 0.62, 5.75], [1.68, 0.63, 5.72], [7.98, -2.51, 5.77], [7.98, 0.63, 5.7], [7.98, 3.79, 5.72], [4.83, 3.78, 5.7], [11.13, 0.63, 5.77], [6.43, -0.93, 7.34], [6.39, 2.19, 7.28], [3.26, 2.24, 7.34], [9.57, -0.93, 7.34], [9.56, 2.21, 7.33], [3.26, -0.94, 7.36], [6.41, 5.36, 7.33], [6.43, -4.07, 7.3], [8.03, 0.63, 8.8], [8.02, 3.82, 8.86], [4.82, 3.83, 8.8], [11.17, 0.68, 9.02], [4.99, -2.62, 8.8], [4.73, 0.53, 8.98], [1.57, 0.79, 8.8], [8.05, -2.45, 9.08], [8.77, 2.22, 10.82], [2.27, -0.1, 10.98], [6.42, 4.58, 10.82], [6.53, -3.98, 10.54], [6.59, -0.54, 10.65], [3.66, 2.38, 10.65], [9.82, -0.67, 10.59], [4.09, -1.93, 10.98], [6.34, 2.14, 10.02]], "top_of_the_easiest_route_A": [[6.43, -4.07, 19.22], [6.33, -6.25, 19.46], [2.11, 0.07, 19.35], [2.19, -2.01, 19.34], [4.27, -2.09, 19.35], [4.25, -4.17, 19.46], [10.57, 0.07, 19.35], [10.54, -2.02, 19.36], [6.41, 4.2, 19.25], [6.34, 2.15, 19.35], [8.4, 2.21, 19.25], [8.48, 0.04, 19.36], [8.42, -2.08, 19.26], [2.19, 2.15, 19.35], [4.27, 2.18, 19.27], [4.27, 0.07, 19.15], [6.38, 0.07, 19.27], [6.35, -2.0, 19.35], [5.86, 5.15, 21.56], [5.78, -4.72, 21.58], [9.35, 1.66, 21.56], [2.71, -1.48, 21.5], [2.71, 1.81, 21.5], [9.28, -1.22, 21.51], [6.01, -1.49, 21.5], [6.02, 1.83, 21.51], [6.34, 2.12, 12.78], [6.32, 0.03, 12.76], [8.41, 0.11, 12.94], [8.43, -2.05, 13.02], [4.28, 4.17, 12.98], [4.2, 2.12, 12.81], [4.22, 0.06, 12.9], [4.2, -2.02, 12.89], [6.28, -2.06, 12.97], [6.31, -4.12, 12.89], [8.38, -4.18, 12.96], [2.1, 0.06, 13.04], [2.13, -2.05, 12.95], [8.47, 2.15, 12.83], [4.27, -4.1, 12.94], [10.54, 0.05, 13.0], [6.31, -6.24, 12.97], [6.33, 4.21, 13.01], [6.34, 0.06, 15.0], [6.33, -2.04, 15.04], [8.43, -2.04, 15.04], [2.13, 2.15, 15.06], [4.24, 2.14, 15.02], [4.24, 0.05, 15.01], [4.22, -2.03, 15.05], [4.23, -4.14, 15.05], [6.33, -4.14, 15.09], [0.03, 0.05, 15.1], [2.14, 0.04, 15.06], [2.14, -2.05, 15.05], [8.44, 2.16, 15.03], [8.44, 0.06, 15.04], [10.54, 0.05, 15.03], [10.54, -2.06, 15.06], [6.34, 4.23, 15.06], [6.34, 2.14, 14.99], [6.32, -2.02, 17.17], [6.35, -4.14, 17.18], [2.16, 2.14, 17.19], [2.13, 0.06, 17.22], [4.24, 0.05, 17.18], [4.25, -2.06, 17.2], [4.24, -4.16, 17.23], [10.55, 0.06, 17.22], [6.33, -6.24, 17.25], [6.35, 4.25, 17.18], [2.17, -2.02, 17.19], [8.45, 2.16, 17.16], [8.48, 0.06, 17.2], [8.45, -2.04, 17.18], [10.55, -2.01, 17.21], [4.25, 2.16, 17.17], [6.34, 2.14, 17.18], [6.36, 0.06, 17.16], [1.28, 0.2, 23.04], [7.56, -2.94, 23.0], [4.41, -2.93, 23.04], [4.4, 0.2, 22.96], [4.41, 3.33, 23.0], [10.7, 0.19, 23.19], [7.54, 0.21, 23.0], [7.55, 3.34, 23.01], [3.25, 2.17, 0.99], [9.53, -0.99, 1.0], [6.39, -0.97, 0.99], [6.38, 2.17, 0.99], [6.4, 5.31, 1.02], [6.4, -4.11, 1.01], [9.52, 2.18, 1.02], [3.25, -0.97, 0.99], [4.83, 3.75, 2.55], [11.13, 0.61, 2.61], [7.98, 0.6, 2.56], [7.98, 3.76, 2.56], [1.69, 0.61, 2.55], [7.98, -2.54, 2.55], [4.83, -2.54, 2.56], [4.83, 0.61, 2.53], [9.56, 2.18, 4.18], [3.27, -0.97, 4.16], [6.42, 5.34, 4.17], [6.42, -4.11, 4.15], [6.42, -0.95, 4.16], [6.42, 2.19, 4.16], [3.28, 2.19, 4.15], [9.57, -0.96, 4.18], [4.85, -2.54, 5.74], [4.86, 0.62, 5.71], [1.7, 0.62, 5.69], [8.01, -2.52, 5.7], [8.02, 0.61, 5.75], [8.0, 3.77, 5.71], [4.86, 3.78, 5.72], [11.15, 0.61, 5.75], [6.42, -0.92, 7.33], [6.45, 2.19, 7.3], [3.34, 2.2, 7.27], [9.59, -0.94, 7.39], [9.58, 2.19, 7.36], [3.32, -0.98, 7.31], [6.46, 5.34, 7.32], [6.43, -4.1, 7.27], [8.04, 0.58, 9.0], [7.97, 3.76, 8.85], [11.34, 0.74, 8.83], [4.87, -2.54, 8.94], [4.92, 0.66, 8.88], [1.88, 0.72, 8.71], [7.89, -2.64, 8.74], [9.04, 2.24, 10.66], [6.39, 4.15, 10.89], [6.49, -4.01, 10.61], [6.32, -0.57, 10.61], [4.78, 3.79, 8.93], [3.68, 2.14, 10.62], [10.46, -0.18, 10.97], [3.45, -1.24, 10.48], [8.6, -1.89, 11.0], [1.18, 0.0, 10.81]]}, "run_times": ["search for forms and paths on the learned potential PET-MAD, 47 runs (127 to 147 atoms): 2 to 3,195 s each on 8 vCPUs (AMD EPYC, AMD EPYC 9755, Intel Xeon).", "search for forms and paths on the learned potential PET-MAD, 4 runs (145 to 147 atoms): 41 to 5,469 s each on 16 vCPUs (AMD EPYC, AMD EPYC 9755, Intel Xeon).", "r²SCAN relaxations of forms, paths and saddles in the DFT code, 66 runs (127 to 147 atoms): 275 to 9,397 s each on 8 vCPUs (AMD EPYC, Intel Xeon).", "r²SCAN single point, with a search for lower electronic states, in the DFT code, 15 runs (127 to 147 atoms): 34 to 67 s each on one H100.", "PBEsol stresses of the perfect crystal, for its lattice, in the DFT code (1 atoms): 5 s on 16 vCPUs (AMD EPYC).", "PBEsol single point, with a search for lower electronic states, in the DFT code, 9 runs (127 to 147 atoms): 27 to 44 s each on one H100.", "RPBE stresses of the perfect crystal, for its lattice, in the DFT code (1 atoms): 4 s on 16 vCPUs (AMD EPYC).", "RPBE single point, with a search for lower electronic states, in the DFT code, 9 runs (127 to 147 atoms): 19 to 34 s each on one H100.", "r²SCAN relaxations of forms, paths and saddles in the DFT code, 51 runs (145 to 147 atoms): 12 to 59 s each on one H100.", "force constants on the learned potential PET-MAD, from which DFT's optimiser starts, 37 runs (145 to 147 atoms): 42 to 77 s each on 8 vCPUs (AMD EPYC 9755).", "r²SCAN single point, with a search for lower electronic states, in the DFT code (146 atoms): 46 s on one H200.", "PBEsol single point, with a search for lower electronic states, in the DFT code (146 atoms): 37 s on one H200.", "RPBE single point, with a search for lower electronic states, in the DFT code (146 atoms): 33 s on one H200.", "r²SCAN single point, with a search for lower electronic states, in the DFT code (128 atoms): 387 s on 16 vCPUs (AMD EPYC).", "PBEsol single point, with a search for lower electronic states, in the DFT code (128 atoms): 217 s on 16 vCPUs (AMD EPYC).", "RPBE single point, with a search for lower electronic states, in the DFT code (128 atoms): 160 s on 16 vCPUs (AMD EPYC)."]}